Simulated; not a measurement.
{"material": "Pm-3m TmMg(100) on C2/c NdB₃O₆(10-1)", "family": "metals on semiconductors and insulators", "design": {"substrate": "NdB3O6", "film": "TmMg", "fit": 1}, "method": "One abrupt interface between two stoichiometric slabs in vacuum, at 0 K, with the film strained to the substrate. Indices are on the axes of each space group's standard setting. Each crystal was relaxed beforehand in r²SCAN+rVV10 in VASP. The learned potential PET-MAD ranked its faces and endings, and with D3 chose the arrangement, and but for magnetic metals and some other magnets set the film's thinning and inner displacements and each slab's far face, which DFT holds as they are. r²SCAN+rVV10 in our DFT code (PAW, 480 eV, dipole correction) relaxed up to 6 Å on each side of the interface, and the same atoms of each slab alone, for up to three pairs of endings. The values are those of the pair with the highest work of separation less the cost of its two cuts, which is the potential's less what the bare slabs gain in DFT. Band edges are those of the unstrained bulk crystals in HSE06, plus any spin–orbit shift from r²SCAN in VASP, lined up by the atoms' potentials in each slab's middle, and followed to the interface along any field there.", "check_against_measurements": {"summary": "The barriers were compared with published measurements on 249 pairs, whatever face was measured and with a pair's two barriers related by its measured gap, and were 0.45 eV off for electrons and 0.53 for holes (root mean square), with the largest misses on wide gaps. Their differences between two substrates under one metal beat predicting none, though for electrons only narrowly without the gaps of over 5 eV, but those between two metals on one substrate didn't: they were 0.44 eV off against 0.38, though 70% of those measured at 0.2 eV or more had the right sign. The works were compared with those of 62 pairs, mostly from liquid drops on ceramics or glass and then raised by 28% (the median by which the solid metals' calculated surface energies exceed their liquids' measured surface tensions), and were 0.76 J/m² too high on average, most of all on nitrides, SiC and diamond, and their differences were worse than predicting none (1.04 against 0.54 J/m²). The dipole is unchecked. Where two metals' barriers were calculated to differ by 0.65 eV or more, the measured difference was typically a third of that, so a ranking of metals is the calculation's, and may not hold in real contacts. The 25 electron barriers that were calculated at 0.6 eV or less, with 1.5 eV or more for holes, were 0.5 eV too low on average. About a fifth of the library was added after this comparison: most of its magnets, ordered alloys and semimetals, every crystal of over 24 atoms, and those with Pr, Nd or a noble gas. Eleven electron barriers with those metals, seven of them Cr's, were then 0.77 eV off, or 0.43 without Cr on BN, which was 2.2 eV too low. Three more were stopped unfinished.", "properties": {"electron barrier": {"bar": "missed, with an error in a change of substrate of 0.63 eV, against a bar of 0.40 and 1.31 for predicting no change", "least_change_taken_as_resolved": "0.65 eV"}, "hole barrier": {"bar": "missed, with an error in a change of substrate of 0.80 eV, against a bar of 0.40 and 1.71 for predicting no change", "least_change_taken_as_resolved": "0.8 eV"}}, "failed": {"a barrier's change between two metals on one substrate": "an error of 0.44 eV, against a bar of 0.40 and 0.38 for predicting no change", "work of separation": "an error in a change of 1.04 J/m², against a bar of 0.45 and 0.54 for predicting no change"}}, "known_limit": "Against measurements of liquid metals on crystals with a gap, this method's works of separation did worse than predicting no change. They are those of ideal, clean faces, and can be many times the measured ones, above all on diamond, SiC and nitrides. Where our DFT code holds a lanthanide's 4f shell in the core, it uses pslibrary's PAW files with an added f projector. That projector was set by agreement with VASP, so a repeat in VASP isn't wholly independent.", "warnings": ["The 4f electrons of Nd and Tm are held in the core, as for a trivalent atom, by pslibrary's PAW files with an added f projector that was set by agreement with VASP.", "In real NdB₃O₆, 4f levels can lie inside this gap, which may then be narrower by half an eV or more, and neither code has them.", "Nothing tests how far the two crystals would react in time, or whether this interface could be grown. Other faces, endings or oxygen contents can give very different values."], "substrate": {"formula": "NdB3O6", "space_group": "C2/c", "lattice_lengths_A": [9.736, 8.083, 6.314], "face": "(10-1)", "cells_in_the_ending": 1, "outer_planes_before_relaxing": "B₂O₄, O₂ at 0.6 Å, Nd₂B₂ at 0.9 Å, O₂ at 1.2 Å", "on_the_relaxed_bare_face": "each element's outermost atom lies at a depth of 0.0 Å for O, 0.1 Å for B and 0.9 Å for Nd", "hse06_gap_eV": 7.45, "r2scan_rvv10_gap_without_spin_orbit_coupling_eV": 6.28, "spin_orbit_coupling_included": true, "bare_ionisation_energy_eV": 7.73, "bare_electron_affinity_eV": 0.29}, "film": {"formula": "TmMg", "space_group": "Pm-3m", "lattice_lengths_A": [3.736, 3.736, 3.736], "face": "(100)", "cells_in_the_ending": 1, "outer_planes_before_relaxing": "Tm, Mg at 1.9 Å", "on_the_relaxed_bare_face": "each element's outermost atom lies at a depth of 0.0 Å for Tm and 1.8 Å for Mg", "note": "The lattice lengths are the unstrained crystal's, and the bare levels the strained film's.", "bare_work_function_eV": 3.14}, "fit": "9 cells of TmMg(100) on 2 of NdB₃O₆(10-1), with [001] along [1-11], in 127.4 Å² and 312 atoms; the film is strained by +2.0% and −0.5% in the plane and −0.8% along its normal", "values": {"electron_barrier_eV": 2.23, "hole_barrier_eV": 5.22, "work_of_separation_J_per_m2": 1.07, "shortest_distance_across_A": 2.21, "interface_dipole_eV": 0.63}, "standard_errors": {}, "definitions": {"electron_barrier_eV": "The substrate's conduction edge less the Fermi level.", "hole_barrier_eV": "The Fermi level less the substrate's valence edge.", "work_of_separation_J_per_m2": "The energy to part the interface into two relaxed slabs, with the film still strained.", "shortest_distance_across_A": "The shortest distance between an atom of the substrate and one of the film.", "interface_dipole_eV": "How far joining raises the film's levels against the substrate's, from where a common vacuum level puts them."}, "search": ["the learned potential PET-MAD, with D3's dispersion, relaxed 32 placings of 2 pairs of endings, and has a work of separation of 1.05 J/m² for this one", "NdB₃O₆ ends, before relaxing and in one cell of its face, in B₂O₄, O₂ at 0.6 Å, Nd₂B₂ at 0.9 Å, O₂ at 1.2 Å", "TmMg ends, before relaxing and in one cell of its face, in Tm, Mg at 1.9 Å", "the potential has no spin, and was given La in place of Nd and Y in place of Tm"], "other_endings": ["in the same DFT with TmMg ending in Mg, Tm at 1.9 Å, which ranks 0.59 J/m² behind: electron barrier 2.52 eV, hole barrier 4.93 eV, dipole +0.76 eV and work of separation 0.50 J/m², with a bare work function of 3.56 eV for TmMg and Mg–O nearest across (its joined cell's furthest atom, of Mg, moved 0.66 Å)"], "bonding": "shortest distance across 2.21 Å (Tm–O, the film's atom first); contacts within 1.17 times their covalent radii and 0.7 Å of both atoms' shortest: Tm–O 12.6 per nm² at 2.21–2.94 Å, Tm–B 8.6 per nm² at 2.54–2.96 Å", "structure": {"cell_A": [[7.883, 8.082, 0.0], [-7.883, 8.082, 0.0], [0.0, 0.0, 48.0]], "symbols": "O O O O B B O O Nd Nd B B O O B B O O O O O O O O B B O O Nd Nd B B O O B B O O O O O O O O B B O O Nd Nd B B O O B B O O O O O O O O B B O O Nd Nd B B O O B B O O O O O O O O B B O O Nd Nd B B O O B B O O O O O O O O B B O O Nd Nd B B O O B B O O O O O O O O B B O O Nd Nd B B O O B B O O O O O O O O B B O O Nd Nd B B O O B B O O O O O O O O B B O O Nd Nd B B O O B B O O O O O O O O B B O O Nd Nd B B O O B B O O O O O O O O B B O O Nd Nd B B O O B B O O O O O O O O B B O O Nd Nd B B O O B B O O O O Mg Tm Mg Tm Mg Tm Mg Tm Mg Tm Mg Tm Mg Tm Mg Tm Mg Tm Mg Tm Mg Tm Mg Tm Mg Tm Mg Tm Mg Tm Mg Tm Mg Tm Mg Tm Mg Tm Mg Tm Mg Tm Mg Tm Mg Tm Mg Tm Mg Tm Mg Tm Mg Tm Mg Tm Mg Tm Mg Tm Mg Tm Mg Tm Mg Tm Mg Tm Mg Tm Mg Tm", "substrate_atoms": 240, "positions_from_the_learned_potential_A": [[-4.47, 11.34, 7.29], [-0.53, 8.87, 7.29], [-2.18, 10.6, 7.26], [-6.13, 9.61, 7.26], [-3.09, 11.61, 7.36], [-7.03, 8.6, 7.36], [1.14, 7.27, 7.53], [-2.81, 12.94, 7.51], [2.7, 5.58, 8.16], [-1.25, 14.62, 8.16], [-5.24, 10.36, 8.07], [-1.3, 9.85, 8.07], [0.3, 4.73, 8.3], [4.25, 7.38, 8.31], [-3.42, 8.63, 8.74], [0.52, 3.49, 8.74], [-4.38, 9.59, 8.98], [-0.43, 10.61, 8.98], [-2.09, 8.96, 9.04], [1.86, 3.16, 9.05], [-0.24, 15.25, 10.46], [3.7, 4.95, 10.46], [2.05, 6.54, 10.48], [-1.89, 13.66, 10.48], [1.1, 7.53, 10.69], [-2.84, 12.68, 10.69], [-2.61, 11.43, 11.05], [-6.55, 8.77, 11.05], [-1.04, 9.68, 11.3], [-4.98, 10.53, 11.3], [-1.03, 14.39, 11.39], [2.92, 5.82, 11.39], [-3.39, 8.77, 11.66], [0.55, 3.35, 11.66], [0.79, 4.59, 12.06], [4.73, 7.54, 12.06], [-0.16, 13.65, 12.28], [3.78, 6.56, 12.28], [2.14, 4.93, 12.3], [6.08, 7.19, 12.3], [-3.97, 11.23, 13.63], [-0.03, 8.97, 13.63], [-1.67, 10.6, 13.65], [-5.61, 9.61, 13.65], [-2.62, 11.59, 13.84], [-6.56, 8.62, 13.84], [1.55, 7.36, 14.21], [-2.39, 12.84, 14.21], [3.14, 5.63, 14.54], [-0.8, 14.57, 14.54], [-4.74, 10.34, 14.54], [-0.8, 9.86, 14.54], [0.79, 4.76, 14.86], [4.73, 7.36, 14.86], [-2.92, 8.62, 15.23], [1.02, 3.51, 15.23], [-3.87, 9.61, 15.43], [0.07, 2.52, 15.43], [-1.57, 8.97, 15.45], [2.37, 3.15, 15.45], [0.2, 7.19, 16.77], [4.14, 4.93, 16.77], [2.5, 6.56, 16.8], [-1.44, 13.65, 16.8], [1.55, 7.55, 16.99], [-2.39, 12.66, 16.99], [-2.17, 11.41, 17.36], [-6.11, 8.8, 17.36], [-0.57, 9.68, 17.69], [-4.51, 10.53, 17.69], [-0.57, 14.39, 17.69], [3.37, 5.82, 17.69], [-2.92, 8.8, 18.01], [1.02, 3.32, 18.01], [1.25, 4.58, 18.38], [5.19, 7.55, 18.38], [0.3, 5.56, 18.58], [4.24, 6.56, 18.58], [2.6, 4.93, 18.6], [6.54, 7.19, 18.6], [-3.52, 11.24, 20.11], [0.43, 0.89, 20.13], [-1.23, 10.6, 20.18], [-5.17, 9.63, 20.15], [-2.18, 11.58, 20.37], [-6.11, 8.64, 20.32], [2.02, 7.38, 20.61], [-1.94, 12.82, 20.79], [3.6, 5.67, 20.9], [-0.32, 14.54, 20.91], [-4.3, 10.37, 20.99], [-0.37, 9.88, 21.07], [1.25, 4.81, 21.26], [5.23, 7.4, 21.19], [-2.51, 8.65, 21.64], [1.46, 3.56, 21.63], [-3.44, 9.64, 21.93], [0.51, 2.59, 21.85], [-1.18, 8.98, 21.99], [2.8, 3.21, 21.92], [0.72, 7.31, 23.4], [4.54, 5.06, 23.52], [3.09, 6.95, 23.39], [-1.02, 13.68, 23.48], [2.01, 7.71, 23.81], [-2.01, 12.84, 23.87], [-1.81, 11.69, 24.58], [-5.68, 8.82, 23.69], [-0.36, 9.65, 24.29], [-4.17, 10.62, 24.18], [-0.04, 14.41, 24.24], [3.88, 6.15, 24.29], [-3.0, 8.76, 25.11], [1.58, 3.61, 24.99], [1.68, 4.96, 25.17], [5.92, 7.75, 25.45], [0.54, 5.75, 25.23], [4.86, 6.83, 25.15], [2.95, 5.54, 25.31], [-0.62, 15.52, 25.02], [3.42, 11.34, 7.29], [-0.53, 0.78, 7.29], [-2.18, 2.52, 7.26], [1.75, 9.61, 7.26], [-3.09, 3.52, 7.36], [0.85, 8.6, 7.36], [-6.75, 7.27, 7.53], [-2.81, 4.85, 7.51], [-5.19, 5.58, 8.16], [-1.25, 6.54, 8.16], [2.64, 10.36, 8.07], [-1.3, 1.77, 8.07], [0.3, 12.82, 8.3], [-3.64, 7.38, 8.31], [4.46, 8.63, 8.74], [0.52, 11.57, 8.74], [3.51, 9.59, 8.98], [-0.43, 2.53, 8.98], [5.8, 8.96, 9.04], [1.86, 11.25, 9.05], [-0.24, 7.17, 10.46], [-4.19, 4.95, 10.46], [-5.84, 6.54, 10.48], [-1.89, 5.58, 10.48], [-6.78, 7.53, 10.69], [-2.84, 4.6, 10.69], [-2.61, 3.35, 11.05], [1.33, 8.77, 11.05], [-1.04, 1.59, 11.3], [2.9, 10.53, 11.3], [-1.03, 6.3, 11.39], [-4.97, 5.82, 11.39], [4.49, 8.77, 11.66], [0.55, 11.43, 11.66], [0.79, 12.67, 12.06], [-3.15, 7.54, 12.06], [-0.16, 5.56, 12.28], [-4.1, 6.56, 12.28], [2.14, 13.02, 12.3], [-1.8, 7.19, 12.3], [3.91, 11.23, 13.63], [-0.03, 0.89, 13.63], [-1.67, 2.52, 13.65], [2.27, 9.61, 13.65], [-2.62, 3.51, 13.84], [1.32, 8.62, 13.84], [-6.34, 7.36, 14.21], [-2.39, 4.76, 14.21], [-4.74, 5.63, 14.54], [-0.8, 6.49, 14.54], [3.14, 10.34, 14.54], [-0.8, 1.78, 14.54], [0.79, 12.84, 14.86], [-3.15, 7.36, 14.86], [4.96, 8.62, 15.23], [1.02, 11.59, 15.23], [4.01, 9.61, 15.43], [0.07, 10.6, 15.43], [6.31, 8.97, 15.45], [2.37, 11.23, 15.45], [0.2, 15.27, 16.77], [-3.75, 4.93, 16.77], [-5.38, 6.56, 16.8], [-1.44, 5.56, 16.8], [-6.33, 7.55, 16.99], [-2.39, 4.58, 16.99], [-2.17, 3.32, 17.36], [1.78, 8.8, 17.36], [-0.57, 1.59, 17.69], [3.37, 10.53, 17.69], [-0.57, 6.3, 17.69], [-4.51, 5.82, 17.69], [4.96, 8.8, 18.01], [1.02, 11.41, 18.01], [1.25, 12.66, 18.38], [-2.69, 7.55, 18.38], [0.3, 13.65, 18.58], [-3.64, 6.56, 18.58], [2.6, 13.02, 18.6], [-1.34, 7.19, 18.6], [4.35, 11.26, 20.2], [0.43, 9.01, 20.2], [-1.26, 2.47, 20.14], [2.74, 9.62, 20.13], [-2.17, 3.49, 20.34], [1.78, 8.65, 20.33], [-5.86, 7.37, 20.65], [-1.88, 4.75, 20.64], [-4.26, 5.64, 20.87], [-0.34, 6.54, 20.87], [3.58, 10.33, 21.03], [-0.35, 1.78, 20.99], [1.27, 12.75, 21.22], [-2.73, 7.46, 21.13], [5.45, 8.61, 21.65], [1.46, 11.55, 21.72], [4.46, 9.55, 21.92], [0.44, 10.64, 22.03], [6.78, 8.98, 21.97], [2.77, 11.12, 22.02], [0.83, 15.03, 23.27], [-3.25, 4.87, 23.23], [-4.73, 6.65, 23.29], [-0.96, 5.65, 23.26], [-5.79, 7.51, 23.44], [-1.88, 4.63, 23.45], [-1.59, 3.38, 23.82], [2.11, 8.85, 24.54], [-0.01, 1.68, 24.16], [3.97, 10.53, 24.19], [-0.21, 6.46, 24.18], [-4.08, 5.7, 24.12], [5.68, 9.13, 25.23], [1.08, 11.27, 25.38], [1.63, 12.57, 25.5], [-2.51, 7.46, 25.4], [0.64, 13.62, 25.33], [-3.28, 6.26, 25.19], [2.92, 12.75, 24.85], [-1.1, 7.37, 24.96], [1.54, 12.2, 40.74], [-1.09, 12.2, 38.76], [1.54, 12.2, 36.83], [-1.09, 12.2, 34.94], [1.54, 12.2, 33.08], [-1.06, 12.2, 31.11], [1.58, 12.4, 29.05], [-0.89, 12.13, 26.88], [-3.72, 6.81, 40.74], [-6.35, 6.81, 38.76], [-3.72, 6.81, 36.83], [-6.35, 6.81, 34.94], [-3.72, 6.81, 33.08], [-6.4, 6.74, 31.23], [-3.8, 6.82, 29.36], [-6.85, 7.13, 27.04], [-1.09, 9.5, 40.74], [-3.72, 9.5, 38.76], [-1.09, 9.5, 36.83], [-3.72, 9.5, 34.94], [-1.09, 9.5, 33.08], [-3.66, 9.53, 31.15], [-0.85, 9.57, 29.04], [-3.46, 9.16, 27.33], [4.17, 9.5, 40.74], [1.54, 9.5, 38.76], [4.17, 9.5, 36.83], [1.54, 9.5, 34.94], [4.16, 9.5, 33.08], [1.5, 9.58, 31.22], [3.98, 9.43, 29.4], [1.84, 9.79, 27.08], [-1.09, 4.11, 40.74], [-3.72, 4.11, 38.76], [-1.09, 4.12, 36.83], [-3.72, 4.12, 34.94], [-1.09, 4.12, 33.08], [-3.72, 4.11, 31.15], [-1.14, 4.24, 29.17], [-3.76, 4.86, 27.02], [1.54, 6.81, 40.74], [-1.09, 6.81, 38.76], [1.54, 6.81, 36.83], [-1.09, 6.81, 34.94], [1.54, 6.81, 33.08], [-1.09, 6.87, 31.14], [1.62, 6.9, 29.31], [-0.59, 6.81, 27.18], [-1.09, 14.89, 40.74], [4.16, 6.81, 38.76], [-1.09, 14.89, 36.83], [4.16, 6.81, 34.94], [-1.09, 14.89, 33.08], [4.19, 6.75, 31.19], [-1.2, 14.87, 29.13], [4.05, 6.56, 27.26], [-6.34, 9.5, 40.74], [-1.09, 1.42, 38.76], [-6.34, 9.5, 36.83], [-1.09, 1.42, 34.94], [-6.35, 9.5, 33.08], [-1.11, 1.43, 31.14], [-6.34, 9.25, 29.41], [6.15, 9.66, 27.39], [-3.72, 12.2, 40.74], [1.54, 4.11, 38.76], [-3.72, 12.2, 36.83], [1.54, 4.12, 34.94], [-3.72, 12.2, 33.08], [1.56, 4.09, 31.08], [-3.59, 12.05, 29.06], [1.53, 3.34, 27.37]], "relaxed_positions_A": [[-4.47, 11.34, 7.29], [-0.53, 8.87, 7.29], [-2.18, 10.6, 7.26], [-6.13, 9.61, 7.26], [-3.09, 11.61, 7.36], [-7.03, 8.6, 7.36], [1.14, 7.27, 7.53], [-2.81, 12.94, 7.51], [2.7, 5.58, 8.16], [-1.25, 14.62, 8.16], [-5.24, 10.36, 8.07], [-1.3, 9.85, 8.07], [0.3, 4.73, 8.3], [4.25, 7.38, 8.31], [-3.42, 8.63, 8.74], [0.52, 3.49, 8.74], [-4.38, 9.59, 8.98], [-0.43, 10.61, 8.98], [-2.09, 8.96, 9.04], [1.86, 3.16, 9.05], [-0.24, 15.25, 10.46], [3.7, 4.95, 10.46], [2.05, 6.54, 10.48], [-1.89, 13.66, 10.48], [1.1, 7.53, 10.69], [-2.84, 12.68, 10.69], [-2.61, 11.43, 11.05], [-6.55, 8.77, 11.05], [-1.04, 9.68, 11.3], [-4.98, 10.53, 11.3], [-1.03, 14.39, 11.39], [2.92, 5.82, 11.39], [-3.39, 8.77, 11.66], [0.55, 3.35, 11.66], [0.79, 4.59, 12.06], [4.73, 7.54, 12.06], [-0.16, 13.65, 12.28], [3.78, 6.56, 12.28], [2.14, 4.93, 12.3], [6.08, 7.19, 12.3], [-3.97, 11.23, 13.63], [-0.03, 8.97, 13.63], [-1.67, 10.6, 13.65], [-5.61, 9.61, 13.65], [-2.62, 11.59, 13.84], [-6.56, 8.62, 13.84], [1.55, 7.36, 14.21], [-2.39, 12.84, 14.21], [3.14, 5.63, 14.54], [-0.8, 14.57, 14.54], [-4.74, 10.34, 14.54], [-0.8, 9.86, 14.54], [0.79, 4.76, 14.86], [4.73, 7.36, 14.86], [-2.92, 8.62, 15.23], [1.02, 3.51, 15.23], [-3.87, 9.61, 15.43], [0.07, 2.52, 15.43], [-1.57, 8.97, 15.45], [2.37, 3.15, 15.45], [0.2, 7.19, 16.77], [4.14, 4.93, 16.77], [2.5, 6.56, 16.8], [-1.44, 13.65, 16.8], [1.55, 7.55, 16.99], [-2.39, 12.66, 16.99], [-2.17, 11.41, 17.36], [-6.11, 8.8, 17.36], [-0.57, 9.68, 17.69], [-4.51, 10.53, 17.69], [-0.57, 14.39, 17.69], [3.37, 5.82, 17.69], [-2.92, 8.8, 18.01], [1.02, 3.32, 18.01], [1.25, 4.58, 18.38], [5.19, 7.55, 18.38], [0.3, 5.56, 18.58], [4.24, 6.56, 18.58], [2.6, 4.93, 18.6], [6.54, 7.19, 18.6], [-3.53, 11.23, 19.92], [0.42, 0.9, 19.94], [-1.23, 10.59, 19.98], [-5.16, 9.6, 19.97], [-2.18, 11.58, 20.18], [-6.12, 8.62, 20.16], [1.99, 7.35, 20.43], [-1.96, 12.81, 20.6], [3.6, 5.66, 20.84], [-0.34, 14.53, 20.87], [-4.3, 10.36, 20.84], [-0.37, 9.88, 20.9], [1.26, 4.82, 21.17], [5.25, 7.36, 21.1], [-2.5, 8.64, 21.5], [1.47, 3.55, 21.49], [-3.42, 9.64, 21.75], [0.52, 2.58, 21.69], [-1.16, 8.99, 21.81], [2.82, 3.2, 21.73], [0.67, 7.22, 23.11], [4.49, 4.96, 23.31], [3.07, 6.83, 22.96], [-1.11, 13.68, 23.24], [2.0, 7.68, 23.29], [-2.05, 12.76, 23.6], [-1.77, 11.58, 24.23], [-5.81, 8.82, 23.43], [-0.23, 9.57, 24.06], [-4.19, 10.56, 23.99], [-0.1, 14.36, 24.04], [3.84, 6.13, 23.98], [-3.15, 8.72, 24.81], [1.6, 3.67, 24.54], [1.62, 5.02, 24.73], [5.88, 7.77, 25.26], [0.43, 5.69, 24.99], [4.79, 6.88, 24.78], [2.82, 5.68, 24.98], [-0.61, 15.5, 24.83], [3.42, 11.34, 7.29], [-0.53, 0.78, 7.29], [-2.18, 2.52, 7.26], [1.75, 9.61, 7.26], [-3.09, 3.52, 7.36], [0.85, 8.6, 7.36], [-6.75, 7.27, 7.53], [-2.81, 4.85, 7.51], [-5.19, 5.58, 8.16], [-1.25, 6.54, 8.16], [2.64, 10.36, 8.07], [-1.3, 1.77, 8.07], [0.3, 12.82, 8.3], [-3.64, 7.38, 8.31], [4.46, 8.63, 8.74], [0.52, 11.57, 8.74], [3.51, 9.59, 8.98], [-0.43, 2.53, 8.98], [5.8, 8.96, 9.04], [1.86, 11.25, 9.05], [-0.24, 7.17, 10.46], [-4.19, 4.95, 10.46], [-5.84, 6.54, 10.48], [-1.89, 5.58, 10.48], [-6.78, 7.53, 10.69], [-2.84, 4.6, 10.69], [-2.61, 3.35, 11.05], [1.33, 8.77, 11.05], [-1.04, 1.59, 11.3], [2.9, 10.53, 11.3], [-1.03, 6.3, 11.39], [-4.97, 5.82, 11.39], [4.49, 8.77, 11.66], [0.55, 11.43, 11.66], [0.79, 12.67, 12.06], [-3.15, 7.54, 12.06], [-0.16, 5.56, 12.28], [-4.1, 6.56, 12.28], [2.14, 13.02, 12.3], [-1.8, 7.19, 12.3], [3.91, 11.23, 13.63], [-0.03, 0.89, 13.63], [-1.67, 2.52, 13.65], [2.27, 9.61, 13.65], [-2.62, 3.51, 13.84], [1.32, 8.62, 13.84], [-6.34, 7.36, 14.21], [-2.39, 4.76, 14.21], [-4.74, 5.63, 14.54], [-0.8, 6.49, 14.54], [3.14, 10.34, 14.54], [-0.8, 1.78, 14.54], [0.79, 12.84, 14.86], [-3.15, 7.36, 14.86], [4.96, 8.62, 15.23], [1.02, 11.59, 15.23], [4.01, 9.61, 15.43], [0.07, 10.6, 15.43], [6.31, 8.97, 15.45], [2.37, 11.23, 15.45], [0.2, 15.27, 16.77], [-3.75, 4.93, 16.77], [-5.38, 6.56, 16.8], [-1.44, 5.56, 16.8], [-6.33, 7.55, 16.99], [-2.39, 4.58, 16.99], [-2.17, 3.32, 17.36], [1.78, 8.8, 17.36], [-0.57, 1.59, 17.69], [3.37, 10.53, 17.69], [-0.57, 6.3, 17.69], [-4.51, 5.82, 17.69], [4.96, 8.8, 18.01], [1.02, 11.41, 18.01], [1.25, 12.66, 18.38], [-2.69, 7.55, 18.38], [0.3, 13.65, 18.58], [-3.64, 6.56, 18.58], [2.6, 13.02, 18.6], [-1.34, 7.19, 18.6], [4.34, 11.25, 19.99], [0.41, 9.0, 20.0], [-1.26, 2.48, 19.97], [2.73, 9.6, 19.95], [-2.18, 3.5, 20.17], [1.77, 8.62, 20.14], [-5.9, 7.36, 20.51], [-1.92, 4.77, 20.47], [-4.28, 5.64, 20.82], [-0.35, 6.52, 20.81], [3.59, 10.32, 20.87], [-0.35, 1.78, 20.85], [1.29, 12.79, 21.1], [-2.71, 7.42, 21.05], [5.46, 8.6, 21.51], [1.47, 11.56, 21.54], [4.48, 9.55, 21.73], [0.45, 10.65, 21.82], [6.8, 8.96, 21.8], [2.79, 11.14, 21.81], [0.8, 14.91, 23.06], [-3.32, 4.86, 23.0], [-4.76, 6.66, 23.08], [-1.04, 5.63, 23.02], [-5.85, 7.5, 23.22], [-1.95, 4.59, 23.17], [-1.66, 3.33, 23.42], [2.16, 8.93, 23.72], [-0.04, 1.76, 24.0], [3.95, 10.53, 23.99], [-0.3, 6.44, 23.96], [-4.13, 5.69, 23.93], [5.72, 9.15, 24.87], [1.09, 11.17, 25.2], [1.6, 12.51, 25.4], [-2.59, 7.48, 25.25], [0.5, 13.49, 25.11], [-3.32, 6.22, 24.98], [2.86, 12.73, 24.62], [-1.15, 7.39, 24.66], [1.37, 12.28, 40.1], [-1.26, 12.28, 38.13], [1.37, 12.28, 36.19], [-1.26, 12.28, 34.3], [1.37, 12.28, 32.45], [-1.23, 12.27, 30.53], [1.42, 12.48, 28.74], [-1.1, 12.03, 26.54], [-3.89, 6.89, 40.1], [-6.52, 6.89, 38.13], [-3.89, 6.89, 36.19], [-6.52, 6.89, 34.3], [-3.89, 6.89, 32.45], [-6.6, 6.89, 30.66], [-3.97, 6.86, 29.03], [-7.08, 6.96, 26.72], [-1.26, 9.58, 40.1], [-3.89, 9.58, 38.13], [-1.26, 9.58, 36.19], [-3.89, 9.58, 34.3], [-1.26, 9.58, 32.45], [-3.85, 9.63, 30.62], [-1.11, 9.63, 28.72], [-3.61, 9.11, 26.98], [4.0, 9.58, 40.1], [1.37, 9.58, 38.13], [4.0, 9.58, 36.19], [1.37, 9.58, 34.3], [3.99, 9.58, 32.45], [1.32, 9.66, 30.71], [3.89, 9.53, 29.0], [1.6, 9.95, 27.01], [-1.26, 4.19, 40.1], [-3.89, 4.19, 38.13], [-1.26, 4.2, 36.19], [-3.89, 4.2, 34.3], [-1.26, 4.2, 32.45], [-3.9, 4.15, 30.66], [-1.34, 4.29, 28.75], [-3.91, 4.91, 26.69], [1.37, 6.89, 40.1], [-1.26, 6.89, 38.13], [1.37, 6.89, 36.19], [-1.26, 6.89, 34.3], [1.37, 6.89, 32.45], [-1.24, 6.95, 30.6], [1.5, 6.99, 28.9], [-0.67, 6.96, 26.83], [-1.26, 14.97, 40.1], [4.0, 6.89, 38.13], [-1.26, 14.97, 36.19], [3.99, 6.89, 34.3], [-1.26, 14.97, 32.45], [4.02, 6.82, 30.69], [-1.42, 14.92, 28.75], [3.88, 6.8, 26.8], [-6.51, 9.58, 40.1], [-1.26, 1.5, 38.13], [-6.51, 9.58, 36.19], [-1.26, 1.5, 34.3], [-6.52, 9.58, 32.45], [-1.23, 1.49, 30.61], [-6.52, 9.38, 28.77], [6.12, 9.7, 27.04], [-3.89, 12.28, 40.1], [1.37, 4.19, 38.13], [-3.89, 12.28, 36.19], [1.37, 4.2, 34.3], [-3.89, 12.28, 32.45], [1.4, 4.14, 30.51], [-3.75, 12.14, 28.53], [1.32, 3.7, 26.97]], "largest_force_eV_per_A": 0.071}, "notes_on_the_results": {"warnings": ["Alone, the slab of NdB₃O₆ carries a field, by which its bare levels were moved 0.13 eV."]}, "run_times": ["structure search with the learned potential PET-MAD and D3 (312 atoms): 1,234 s on 16 vCPUs (AMD EPYC).", "r²SCAN+rVV10 potentials and edges of a bulk crystal in our DFT code (20 atoms): 10 s on 16 vCPUs (AMD EPYC).", "HSE06 band edges of a bulk crystal in our DFT code (20 atoms): 57 s on 16 vCPUs (AMD EPYC).", "r²SCAN+rVV10 relaxation of a slab in our DFT code, 6 runs (72 to 312 atoms): 57 to 3,834 s each on 16 vCPUs (AMD EPYC).", "r²SCAN+rVV10 single point of a slab in our DFT code, 3 runs (240 to 312 atoms): 178 to 623 s each on 60 vCPUs (AMD EPYC, Intel Xeon).", "r²SCAN+rVV10 single point of a slab in our DFT code, 2 runs (72 atoms): 56 to 116 s each on 16 vCPUs (AMD EPYC)."]}